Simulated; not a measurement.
{"series": "Wet etching of Si(NH₂)₃–NH₂ by F⁻", "what_changes": "the number of explicit waters", "about": "These values are gathered from the members' own records, and the series may have further members that aren't given here. A pair of members is compared in the methods that have both. The methods disagree on it if two put it in opposite orders, each by more than any stated margin, and it's otherwise too close to tell if one is within that margin. Signs are counted likewise. A percentage is null where the mean size is within the margin. Agreement between methods doesn't show that they're right.", "quantities": [{"quantity": "the free-energy barrier at 25 °C, in kJ/mol, as the largest rise from the separate reactants, their complex or an intermediate", "methods_and_checks": ["Each cluster is a free molecule, whose name gives the bond that breaks after a dash, or as atoms 1 and 2 of its SMILES, and one step's rate isn't a film's etch rate. The functionals' values are def2-TZVPD single points by PySCF 2.15.1, in SMD water unless another continuum is named, on B3LYP-D4's structures, which a learned potential proposed, and with B3LYP-D4's vibrations. Any CCSD(T) is Psi4 1.11's DLPNO, with MP2's correction to the basis limit and ωB97M-V's solvation. The separate reactants are the cluster alone, and the etchant with its waters, each at 1 mol/L but for water, which is pure. Every method's barrier is along the path whose top is the lowest found by ωB97M-V, though it may start from a minimum beside that path, and every method's highest free energy is on that same path, which needn't be the lowest by the other methods. These calculations missed their check against measurements. ωB97M-V's barriers are 13 kJ/mol (17%) off on average for molecules in water, and order 49 of 53 clearly different pairs rightly, but its differences are about as far off as the measured ones are large. Against films' etch rates it's 27 kJ/mol (30%) off for Si, Ge and their compounds, and 44 (54%) too low for metals' oxides. It orders only 24 of 35 clear pairs of films rightly, and wrongly makes nitride faster than silica in dilute HF, and Ge slower than Si in H₂O₂.", {"for": ["no further water molecules", "1 further water molecule"], "about": "The continuum alone hydrates a small ion too weakly, so with few waters the separate reactants lie too high, by tens of kJ/mol where there are none, and the levels above them are too low. The barrier can still be much higher, with so little water to carry a proton or hydrate the group that leaves."}], "members": [{"member": "no further water molecules", "note": "Associative.", "ωB97M-V": 103.7, "PBE0-D3(BJ)": 109.2, "r²SCAN-D4": 97.5, "LC-ωPBE-D3(BJ)": 126.3, "CCSD(T)": 95.9, "ωB97M-V in C-PCM": 99.2}, {"member": "1 further water molecule", "note": "Associative.", "ωB97M-V": 54.5, "PBE0-D3(BJ)": 64.4, "r²SCAN-D4": 54.2, "LC-ωPBE-D3(BJ)": 69.7, "CCSD(T)": 54.7, "ωB97M-V in C-PCM": 71.1}, {"member": "2 further water molecules", "note": "Associative.", "ωB97M-V": 65.4, "PBE0-D3(BJ)": 69.9, "r²SCAN-D4": 61.7, "LC-ωPBE-D3(BJ)": 74.3, "CCSD(T)": 68.8, "ωB97M-V in C-PCM": 69.6}, {"member": "3 further water molecules", "note": "Associative.", "ωB97M-V": 74.1, "PBE0-D3(BJ)": 75.1, "r²SCAN-D4": 67.3, "LC-ωPBE-D3(BJ)": 80.7, "CCSD(T)": 80.3, "ωB97M-V in C-PCM": 76.2}, {"member": "4 further water molecules", "note": "Associative.", "ωB97M-V": 70.3, "PBE0-D3(BJ)": 71.2, "r²SCAN-D4": 62.5, "LC-ωPBE-D3(BJ)": 76.6, "CCSD(T)": 76.7, "ωB97M-V in C-PCM": 73.8}, {"member": "6 further water molecules", "note": "Associative.", "ωB97M-V": 63.3, "PBE0-D3(BJ)": 55.8, "r²SCAN-D4": 51.5, "LC-ωPBE-D3(BJ)": 64.7, "ωB97M-V in C-PCM": 67.7}], "agreement": {"margin": 4.0, "all methods": {"on_each_member's_sign": {"agree": 6, "disagree": 0}, "on_each_pair's_order": {"agree": 9, "disagree": 1, "too_close_to_tell": 5}}, "PBE0-D3(BJ) against ωB97M-V": {"on_each_member's_sign": {"agree": 6, "disagree": 0}, "on_each_pair's_order": {"agree": 11, "disagree": 1, "too_close_to_tell": 3}, "mean_difference": 2.38, "mean_absolute_difference_as_percent_of_the_mean_size": 6.8, "mean_absolute_difference_in_changes_between_members_as_percent_of_their_mean_size": 36.8}, "r²SCAN-D4 against ωB97M-V": {"on_each_member's_sign": {"agree": 6, "disagree": 0}, "on_each_pair's_order": {"agree": 11, "disagree": 0, "too_close_to_tell": 4}, "mean_difference": -6.1, "mean_absolute_difference_as_percent_of_the_mean_size": 8.5, "mean_absolute_difference_in_changes_between_members_as_percent_of_their_mean_size": 24.8}, "LC-ωPBE-D3(BJ) against ωB97M-V": {"on_each_member's_sign": {"agree": 6, "disagree": 0}, "on_each_pair's_order": {"agree": 11, "disagree": 1, "too_close_to_tell": 3}, "mean_difference": 10.2, "mean_absolute_difference_as_percent_of_the_mean_size": 14.1, "mean_absolute_difference_in_changes_between_members_as_percent_of_their_mean_size": 47.7}, "ωB97M-V in C-PCM against ωB97M-V": {"on_each_member's_sign": {"agree": 6, "disagree": 0}, "on_each_pair's_order": {"agree": 10, "disagree": 0, "too_close_to_tell": 5}, "mean_difference": 4.38, "mean_absolute_difference_as_percent_of_the_mean_size": 8.2, "mean_absolute_difference_in_changes_between_members_as_percent_of_their_mean_size": 39.9}, "CCSD(T) against ωB97M-V": {"on_each_member's_sign": {"agree": 5, "disagree": 0}, "on_each_pair's_order": {"agree": 9, "disagree": 0, "too_close_to_tell": 1}, "mean_difference": 1.68, "mean_absolute_difference_as_percent_of_the_mean_size": 6.5, "mean_absolute_difference_in_changes_between_members_as_percent_of_their_mean_size": 32.1}}}, {"quantity": "the path's highest free energy above the separate reactants at 25 °C, in kJ/mol", "methods_and_checks": ["Each cluster is a free molecule, whose name gives the bond that breaks after a dash, or as atoms 1 and 2 of its SMILES, and one step's rate isn't a film's etch rate. The functionals' values are def2-TZVPD single points by PySCF 2.15.1, in SMD water unless another continuum is named, on B3LYP-D4's structures, which a learned potential proposed, and with B3LYP-D4's vibrations. Any CCSD(T) is Psi4 1.11's DLPNO, with MP2's correction to the basis limit and ωB97M-V's solvation. The separate reactants are the cluster alone, and the etchant with its waters, each at 1 mol/L but for water, which is pure. Every method's barrier is along the path whose top is the lowest found by ωB97M-V, though it may start from a minimum beside that path, and every method's highest free energy is on that same path, which needn't be the lowest by the other methods. These calculations missed their check against measurements. ωB97M-V's barriers are 13 kJ/mol (17%) off on average for molecules in water, and order 49 of 53 clearly different pairs rightly, but its differences are about as far off as the measured ones are large. Against films' etch rates it's 27 kJ/mol (30%) off for Si, Ge and their compounds, and 44 (54%) too low for metals' oxides. It orders only 24 of 35 clear pairs of films rightly, and wrongly makes nitride faster than silica in dilute HF, and Ge slower than Si in H₂O₂.", {"for": ["no further water molecules", "1 further water molecule"], "about": "The continuum alone hydrates a small ion too weakly, so with few waters the separate reactants lie too high, by tens of kJ/mol where there are none, and the levels above them are too low. The barrier can still be much higher, with so little water to carry a proton or hydrate the group that leaves."}], "members": [{"member": "no further water molecules", "ωB97M-V": 103.7, "PBE0-D3(BJ)": 109.2, "r²SCAN-D4": 97.5, "LC-ωPBE-D3(BJ)": 126.3, "CCSD(T)": 95.9, "ωB97M-V in C-PCM": 99.2}, {"member": "1 further water molecule", "ωB97M-V": 54.5, "PBE0-D3(BJ)": 64.4, "r²SCAN-D4": 54.2, "LC-ωPBE-D3(BJ)": 69.7, "CCSD(T)": 54.7, "ωB97M-V in C-PCM": 71.1}, {"member": "2 further water molecules", "ωB97M-V": 65.4, "PBE0-D3(BJ)": 69.9, "r²SCAN-D4": 61.7, "LC-ωPBE-D3(BJ)": 74.3, "CCSD(T)": 68.8, "ωB97M-V in C-PCM": 69.6}, {"member": "3 further water molecules", "ωB97M-V": 74.1, "PBE0-D3(BJ)": 75.1, "r²SCAN-D4": 67.3, "LC-ωPBE-D3(BJ)": 80.7, "CCSD(T)": 80.3, "ωB97M-V in C-PCM": 76.2}, {"member": "4 further water molecules", "ωB97M-V": 70.3, "PBE0-D3(BJ)": 71.2, "r²SCAN-D4": 62.5, "LC-ωPBE-D3(BJ)": 76.6, "CCSD(T)": 76.7, "ωB97M-V in C-PCM": 73.8}, {"member": "6 further water molecules", "ωB97M-V": 63.3, "PBE0-D3(BJ)": 55.8, "r²SCAN-D4": 51.5, "LC-ωPBE-D3(BJ)": 64.7, "ωB97M-V in C-PCM": 67.7}], "agreement": {"margin": 4.0, "all methods": {"on_each_member's_sign": {"agree": 6, "disagree": 0}, "on_each_pair's_order": {"agree": 9, "disagree": 1, "too_close_to_tell": 5}}, "PBE0-D3(BJ) against ωB97M-V": {"on_each_member's_sign": {"agree": 6, "disagree": 0}, "on_each_pair's_order": {"agree": 11, "disagree": 1, "too_close_to_tell": 3}, "mean_difference": 2.38, "mean_absolute_difference_as_percent_of_the_mean_size": 6.8, "mean_absolute_difference_in_changes_between_members_as_percent_of_their_mean_size": 36.8}, "r²SCAN-D4 against ωB97M-V": {"on_each_member's_sign": {"agree": 6, "disagree": 0}, "on_each_pair's_order": {"agree": 11, "disagree": 0, "too_close_to_tell": 4}, "mean_difference": -6.1, "mean_absolute_difference_as_percent_of_the_mean_size": 8.5, "mean_absolute_difference_in_changes_between_members_as_percent_of_their_mean_size": 24.8}, "LC-ωPBE-D3(BJ) against ωB97M-V": {"on_each_member's_sign": {"agree": 6, "disagree": 0}, "on_each_pair's_order": {"agree": 11, "disagree": 1, "too_close_to_tell": 3}, "mean_difference": 10.2, "mean_absolute_difference_as_percent_of_the_mean_size": 14.1, "mean_absolute_difference_in_changes_between_members_as_percent_of_their_mean_size": 47.7}, "ωB97M-V in C-PCM against ωB97M-V": {"on_each_member's_sign": {"agree": 6, "disagree": 0}, "on_each_pair's_order": {"agree": 10, "disagree": 0, "too_close_to_tell": 5}, "mean_difference": 4.38, "mean_absolute_difference_as_percent_of_the_mean_size": 8.2, "mean_absolute_difference_in_changes_between_members_as_percent_of_their_mean_size": 39.9}, "CCSD(T) against ωB97M-V": {"on_each_member's_sign": {"agree": 5, "disagree": 0}, "on_each_pair's_order": {"agree": 9, "disagree": 0, "too_close_to_tell": 1}, "mean_difference": 1.68, "mean_absolute_difference_as_percent_of_the_mean_size": 6.5, "mean_absolute_difference_in_changes_between_members_as_percent_of_their_mean_size": 32.1}}}]}